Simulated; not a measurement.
{"series": "Defects on a site of O in bixbyite Y2O3, at the charge +1", "what_changes": "the guest", "about": "These values are gathered from the members' own records, and the series may have further members that aren't given here. A pair of members is compared in the methods that have both. The methods disagree on it if two put it in opposite orders, each by more than any stated margin, and it's otherwise too close to tell if one is within that margin. Signs are counted likewise. A percentage is null where the mean size is within the margin. Agreement between methods doesn't show that they're right.", "quantities": [{"quantity": "the relaxation volume with the Fermi level tied to the conduction band's edge, in Å³", "methods_and_checks": ["Plane-wave PAW DFT, from supercells' stresses, with each method on its own lattice. Against measurements, and as a share of their mean size, HSE06 missed the volumes of 12 dopants in Si, Ge, GaAs and diamond by 20% on average, the pressure shifts of 16 levels in Si, Ge, GaAs and InP by 19%, and the traceless dipoles of 6 defects in Si and diamond by 26%, with every clear sign right. Most of those levels' shifts are largely the band's own. No other host was checked, and so no oxide or nitride."], "members": [{"member": "Cl on a site of O", "HSE06": 16.5, "DD-r²SCAN": 16.3, "r²SCAN": 16.2}, {"member": "F on a site of O", "HSE06": 5.8, "DD-r²SCAN": 5.5, "r²SCAN": 5.3}, {"member": "a vacancy of O", "HSE06": 5.6, "DD-r²SCAN": 5.5, "r²SCAN": 5.3}], "agreement": {"margin": 0.7, "all methods": {"on_each_member's_sign": {"agree": 3, "disagree": 0}, "on_each_pair's_order": {"agree": 2, "disagree": 0, "too_close_to_tell": 1}}, "DD-r²SCAN against HSE06": {"on_each_member's_sign": {"agree": 3, "disagree": 0}, "on_each_pair's_order": {"agree": 2, "disagree": 0, "too_close_to_tell": 1}, "mean_difference": -0.2, "mean_absolute_difference_as_percent_of_the_mean_size": 2.2, "mean_absolute_difference_in_changes_between_members_as_percent_of_their_mean_size": 1.8}, "r²SCAN against HSE06": {"on_each_member's_sign": {"agree": 3, "disagree": 0}, "on_each_pair's_order": {"agree": 2, "disagree": 0, "too_close_to_tell": 1}, "mean_difference": -0.367, "mean_absolute_difference_as_percent_of_the_mean_size": 3.9, "mean_absolute_difference_in_changes_between_members_as_percent_of_their_mean_size": 1.8}}}]}